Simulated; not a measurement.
{"formula": "K3MnN3", "space_group": "C2/m", "property": "Bader charges", "method": {"name": "r²SCAN, with Bader's analysis of the density", "program": "our DFT code", "known_error": "In our tests on over 100 crystals, our DFT code's and VASP's mean charges of an element differed by 0.01 e in the median, and by about 0.3 e at most, in perchlorates, where our DFT code's match a calculation with all the electrons."}, "notes": ["A Bader charge is not an oxidation state: in a salt it's usually smaller, and in an alloy it also counts how the atoms share the space.", "Our own script averages the atoms' charges, and gives any maximum of the density on a bond between two like atoms of a non-metal or metalloid to those atoms.", "The remaining notes are on the crystal's structure and ground state.", "The gap in r²SCAN is typically 20 to 30% too narrow, by our tests."], "values": {"mean_charges_e": {"K": 0.79, "Mn": 1.48, "N": -1.29}, "mean_basin_volumes_Å3": {"K": 19.6, "Mn": 8.9, "N": 18.7}}, "structure": {"cell": {"a": 7.202, "b": 11.054, "c": 6.415, "beta": 104.59}, "sites": [["K", "4g", 0, 0.1776, 0], ["K", "4h", 0, 0.2723, 0.5], ["K", "4i", 0.381, 0, 0.1534], ["Mn", "4i", 0.1533, 0, 0.6375], ["N", "4i", 0.0933, 0, 0.3415], ["N", "8j", 0.2324, 0.3768, 0.2516]], "relaxed_in": "r²SCAN", "starting_structure": "a guess, made by putting other elements into another crystal's structure, and relaxing or resizing it with learned potentials"}, "ground_state": {"method": "r²SCAN", "program": "our DFT code", "energy_above_hull_meV_per_atom": 0, "magnetic_order": "none"}, "run_times": {"this_property": ["Our DFT code, r²SCAN single point with Bader charges (14 atoms, 160 k-points): 37 s on 4 vCPUs (Intel Xeon)."]}}